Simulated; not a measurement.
{"material": "F-43m AlP(110) on I4/mmm Bi₂O₂Se(103)", "family": "junctions of semiconductors and insulators", "design": {"substrate": "Bi2O2Se", "film": "AlP", "fit": 1}, "method": "One abrupt interface between two stoichiometric slabs in vacuum, at 0 K, with the film strained to the substrate. Indices are on the axes of each space group's standard setting. Each crystal was relaxed beforehand in r²SCAN+rVV10 in VASP. The learned potential PET-MAD ranked its faces and endings, and with D3 chose the arrangement, and but for magnetic metals and some other magnets set the film's thinning and inner displacements and each slab's far face, which DFT holds as they are. r²SCAN+rVV10 in our DFT code (PAW, 480 eV, dipole correction) relaxed up to 6 Å on each side of the interface, and the same atoms of each slab alone, for up to three pairs of endings. The values are those of the pair with the highest work of separation less the cost of its two cuts, which is the potential's less what the bare slabs gain in DFT. Band edges are those of the unstrained bulk crystals in HSE06, plus any spin–orbit shift, lined up by the atoms' potentials in each slab's middle, and followed to the interface along any field there. The spin–orbit shifts of Bi₂O₂Se are HSE06's own, on that build. They're how far the whole zone's edges move, against the mean potential, when the coupling is turned on.", "check_against_measurements": {"summary": "The valence offsets were compared with published measurements on 103 pairs, whatever face was measured, and the conduction offsets on 40, many of them derived from measured gaps. They were 0.91 and 0.93 eV off (root mean square). Half of the valence offsets were within 0.38 eV, but 19 missed by over 1 eV, and the worst by 3.9 eV. Sorted afterwards, those with a face that is said to be made neutral by a partly filled plane, or with a warning of a field, did no better than predicting no change, and those with a gap of over 6 eV were about 1.2 eV off. The work and the dipole are unchecked. About a fifth of the library was added after this comparison: most of its magnets, ordered alloys and semimetals, every crystal of over 24 atoms, and those with Pr, Nd or a noble gas.", "properties": {"valence offset": {"bar": "missed, with a mean error in a change of 0.92 eV, against a bar of 0.35 and 1.76 for predicting no change", "least_change_taken_as_resolved": "0.95 eV"}, "conduction offset": {"bar": "missed, with a mean error in a change of 0.70 eV, against a bar of 0.35 and 1.42 for predicting no change", "least_change_taken_as_resolved": "0.95 eV"}}}, "known_limit": "Our DFT code often warns that a k-mesh, which is shifted off Γ, lacks the crystal's symmetry. For 107 bulk crystals with that warning, the HSE06 gaps were within 0.1 eV of VASP's. Its effect on the slabs is untested.", "warnings": ["Nothing tests how far the two crystals would react in time, or whether this interface could be grown. Other faces, endings or oxygen contents can give very different values."], "caution": "Some of these results are doubtful; see the notes after them.", "substrate": {"formula": "Bi2O2Se", "space_group": "I4/mmm", "lattice_lengths_A": [3.884, 3.884, 12.224], "face": "(103)", "cells_in_the_ending": 1, "outer_planes_before_relaxing": "O, BiSe at 0.6 Å, Bi at 0.9 Å, O at 1.4 Å", "on_the_relaxed_bare_face": "each element's outermost atom lies at a depth of 0.0 Å for O, 0.6 Å for Bi and 0.8 Å for Se", "hse06_gap_eV": 0.86, "r2scan_rvv10_gap_without_spin_orbit_coupling_eV": 0.85, "spin_orbit_coupling_included": true, "bare_ionisation_energy_eV": 5.48, "bare_electron_affinity_eV": 4.62}, "film": {"formula": "AlP", "space_group": "F-43m", "lattice_lengths_A": [5.464, 5.464, 5.464], "face": "(110)", "cells_in_the_ending": 1, "outer_planes_before_relaxing": "AlP, AlP at 1.9 Å", "on_the_relaxed_bare_face": "each element's outermost atom lies at a depth of 0.0 Å for P and 0.6 Å for Al", "note": "The lattice lengths are the unstrained crystal's, and the bare levels the strained film's.", "hse06_gap_eV": 2.27, "r2scan_rvv10_gap_without_spin_orbit_coupling_eV": 1.86, "spin_orbit_coupling_included": false, "bare_ionisation_energy_eV": 6.4, "bare_electron_affinity_eV": 4.13}, "fit": "3 cells of AlP(110) on 2 of Bi₂O₂Se(103), with [1-10] along [010], in 65.6 Å² and 140 atoms; the film is strained by +3.0% and +0.5% in the plane and −1.1% along its normal", "values": {"valence_offset_eV": -0.15, "conduction_offset_eV": 1.26, "work_of_separation_J_per_m2": 1.31, "shortest_distance_across_A": 1.73, "interface_dipole_eV": 0.76, "alignment": "straddling (type I), with the lower conduction edge in Bi₂O₂Se and the higher valence edge in Bi₂O₂Se"}, "standard_errors": {}, "definitions": {"valence_offset_eV": "The film's valence edge less the substrate's.", "conduction_offset_eV": "The film's conduction edge less the substrate's.", "work_of_separation_J_per_m2": "The energy to part the interface into two relaxed slabs, with the film still strained.", "shortest_distance_across_A": "The shortest distance between an atom of the substrate and one of the film.", "interface_dipole_eV": "How far joining raises the film's levels against the substrate's, from where a common vacuum level puts them."}, "search": ["the learned potential PET-MAD, with D3's dispersion, relaxed 32 placings, and has a work of separation of 1.31 J/m² for this one", "Bi₂O₂Se ends, before relaxing and in one cell of its face, in O, BiSe at 0.6 Å, Bi at 0.9 Å, O at 1.4 Å", "AlP ends, before relaxing and in one cell of its face, in AlP, AlP at 1.9 Å"], "other_endings": [], "bonding": "shortest distance across 1.73 Å (Al–O, the film's atom first); contacts within 1.17 times their covalent radii and 0.7 Å of both atoms' shortest: Al–O 3.0 per nm² at 1.73–1.82 Å, Al–Se 1.5 per nm² at 2.50 Å, P–Bi 3.0 per nm² at 2.79–2.93 Å", "structure": {"cell_A": [[3.884, 0.0, 0.0], [0.0, 16.889, 0.0], [0.0, 0.0, 53.76]], "symbols": "O Bi Se Bi O O Bi Se Bi O O Bi Se Bi O O Bi Se Bi O O Bi Se Bi O O Bi Se Bi O O Bi Se Bi O O Bi Se Bi O O Bi Se Bi O O Bi Se Bi O O Bi Se Bi O O Bi Se Bi O O Bi Se Bi O O Bi Se Bi O O Bi Se Bi O O Bi Se Bi O Al P Al P Al P Al P Al P Al P Al P Al P Al P Al P Al P Al P Al P Al P Al P Al P Al P Al P Al P Al P Al P Al P Al P Al P Al P Al P Al P Al P Al P Al P", "substrate_atoms": 80, "positions_from_the_learned_potential_A": [[1.91, 6.69, 6.69], [1.92, 4.45, 7.22], [3.87, 1.99, 7.49], [3.8, 7.52, 7.53], [3.86, 5.38, 8.03], [1.93, 4.14, 9.42], [1.94, 1.85, 9.82], [1.97, 7.63, 10.05], [3.87, 4.98, 10.37], [3.88, 2.8, 10.84], [1.94, 1.41, 12.2], [3.88, 7.6, 12.74], [1.94, 4.96, 12.91], [3.88, 2.32, 13.07], [3.88, 0.07, 13.61], [3.88, 7.17, 15.01], [3.88, 4.92, 15.55], [1.94, 2.28, 15.72], [1.94, 8.08, 15.88], [1.94, 5.83, 16.42], [3.88, 4.49, 17.83], [3.88, 2.24, 18.36], [3.88, 8.04, 18.53], [1.94, 5.4, 18.7], [1.94, 3.15, 19.23], [3.88, 1.81, 20.64], [1.94, 8.0, 21.17], [3.88, 5.36, 21.34], [1.94, 2.72, 21.51], [1.94, 0.47, 22.04], [1.94, 7.61, 23.48], [1.97, 5.22, 24.19], [3.88, 2.87, 24.25], [1.95, 0.01, 24.24], [0.01, 6.3, 25.09], [1.96, 4.87, 26.48], [2.09, 2.35, 27.18], [0.01, 0.26, 26.63], [0.01, 5.69, 27.3], [3.86, 3.58, 28.21], [3.86, 15.13, 6.69], [3.86, 12.89, 7.22], [1.93, 10.44, 7.49], [1.86, 15.97, 7.53], [1.92, 13.82, 8.03], [3.88, 12.58, 9.42], [3.88, 10.29, 9.82], [0.03, 16.08, 10.05], [1.93, 13.43, 10.37], [1.93, 11.24, 10.84], [3.88, 9.85, 12.2], [1.94, 16.04, 12.74], [3.88, 13.4, 12.91], [1.94, 10.76, 13.07], [1.94, 8.51, 13.61], [1.94, 15.61, 15.01], [1.94, 13.36, 15.55], [3.88, 10.72, 15.72], [3.88, 16.53, 15.88], [3.88, 14.27, 16.42], [1.94, 12.93, 17.83], [1.94, 10.68, 18.36], [1.94, 16.49, 18.53], [3.88, 13.85, 18.7], [3.88, 11.59, 19.23], [1.94, 10.25, 20.64], [3.88, 16.44, 21.17], [1.94, 13.81, 21.34], [3.88, 11.17, 21.51], [3.88, 8.91, 22.04], [0.0, 15.99, 23.42], [0.01, 13.7, 24.18], [1.91, 11.05, 24.14], [0.0, 8.5, 24.26], [1.96, 14.72, 24.9], [3.77, 13.14, 26.38], [1.71, 11.51, 27.07], [3.74, 9.48, 27.56], [2.56, 14.81, 27.37], [0.37, 14.87, 28.64], [2.04, 16.5, 46.47], [0.1, 15.39, 47.07], [0.1, 14.09, 45.09], [2.05, 1.44, 45.01], [2.04, 0.01, 43.09], [0.1, 15.49, 43.12], [0.1, 14.1, 41.2], [2.04, 1.44, 41.2], [2.04, 0.03, 39.29], [0.1, 15.52, 39.29], [0.1, 14.1, 37.38], [2.04, 1.44, 37.38], [2.04, 0.03, 35.47], [0.1, 15.52, 35.47], [0.1, 14.07, 33.61], [2.04, 1.44, 33.52], [2.03, 16.86, 31.62], [0.1, 15.49, 31.74], [0.25, 13.87, 30.04], [1.99, 1.59, 29.83], [2.04, 5.24, 46.47], [0.1, 4.13, 47.07], [0.1, 2.83, 45.09], [2.05, 7.07, 45.01], [2.04, 5.64, 43.09], [0.1, 4.23, 43.12], [0.1, 2.84, 41.2], [2.04, 7.07, 41.2], [2.04, 5.66, 39.29], [0.1, 4.26, 39.29], [0.1, 2.84, 37.38], [2.04, 7.07, 37.38], [2.04, 5.66, 35.47], [0.1, 4.26, 35.47], [0.09, 2.86, 33.55], [2.05, 7.09, 33.58], [2.01, 5.74, 31.63], [0.07, 4.38, 31.7], [0.05, 2.92, 29.9], [1.99, 7.0, 29.62], [2.04, 10.87, 46.47], [0.1, 9.76, 47.07], [0.1, 8.46, 45.09], [2.05, 12.7, 45.01], [2.04, 11.27, 43.09], [0.1, 9.86, 43.12], [0.1, 8.47, 41.2], [2.04, 12.7, 41.2], [2.04, 11.28, 39.29], [0.1, 9.89, 39.29], [0.1, 8.47, 37.38], [2.04, 12.7, 37.38], [2.04, 11.28, 35.47], [0.1, 9.89, 35.47], [0.11, 8.45, 33.59], [2.04, 12.67, 33.55], [2.08, 11.17, 31.68], [0.13, 9.81, 31.66], [0.05, 8.37, 29.78], [2.16, 12.54, 29.8]], "relaxed_positions_A": [[1.91, 6.69, 6.69], [1.92, 4.45, 7.22], [3.87, 1.99, 7.49], [3.8, 7.52, 7.53], [3.86, 5.38, 8.03], [1.93, 4.14, 9.42], [1.94, 1.85, 9.82], [1.97, 7.63, 10.05], [3.87, 4.98, 10.37], [3.88, 2.8, 10.84], [1.94, 1.41, 12.2], [3.88, 7.6, 12.74], [1.94, 4.96, 12.91], [3.88, 2.32, 13.07], [3.88, 0.07, 13.61], [3.88, 7.17, 15.01], [3.88, 4.92, 15.55], [1.94, 2.28, 15.72], [1.94, 8.08, 15.88], [1.94, 5.83, 16.42], [3.88, 4.49, 17.83], [3.88, 2.24, 18.36], [3.88, 8.04, 18.53], [1.94, 5.4, 18.7], [1.94, 3.15, 19.23], [3.88, 1.81, 20.64], [1.94, 8.0, 21.17], [3.88, 5.36, 21.34], [1.94, 2.72, 21.51], [1.94, 0.47, 22.04], [1.94, 7.61, 23.48], [1.96, 5.25, 24.21], [3.87, 2.89, 24.27], [1.94, -0.0, 24.23], [0.0, 6.31, 25.1], [1.96, 4.88, 26.49], [2.1, 2.39, 27.15], [0.01, 0.27, 26.63], [0.01, 5.7, 27.32], [3.86, 3.58, 28.2], [3.86, 15.13, 6.69], [3.86, 12.89, 7.22], [1.93, 10.44, 7.49], [1.86, 15.97, 7.53], [1.92, 13.82, 8.03], [3.88, 12.58, 9.42], [3.88, 10.29, 9.82], [0.03, 16.08, 10.05], [1.93, 13.43, 10.37], [1.93, 11.24, 10.84], [3.88, 9.85, 12.2], [1.94, 16.04, 12.74], [3.88, 13.4, 12.91], [1.94, 10.76, 13.07], [1.94, 8.51, 13.61], [1.94, 15.61, 15.01], [1.94, 13.36, 15.55], [3.88, 10.72, 15.72], [3.88, 16.53, 15.88], [3.88, 14.27, 16.42], [1.94, 12.93, 17.83], [1.94, 10.68, 18.36], [1.94, 16.49, 18.53], [3.88, 13.85, 18.7], [3.88, 11.59, 19.23], [1.94, 10.25, 20.64], [3.88, 16.44, 21.17], [1.94, 13.81, 21.34], [3.88, 11.17, 21.51], [3.88, 8.91, 22.04], [-0.01, 15.98, 23.43], [-0.02, 13.71, 24.21], [1.92, 11.05, 24.14], [0.0, 8.52, 24.25], [1.94, 14.72, 24.93], [3.71, 13.12, 26.41], [1.86, 11.52, 27.07], [3.78, 9.46, 27.54], [2.54, 14.86, 27.4], [0.37, 14.9, 28.65], [2.05, 16.49, 46.5], [0.11, 15.38, 47.09], [0.11, 14.08, 45.12], [2.05, 1.43, 45.04], [2.04, -0.0, 43.12], [0.1, 15.48, 43.15], [0.1, 14.09, 41.23], [2.04, 1.44, 41.23], [2.04, 0.02, 39.32], [0.1, 15.51, 39.32], [0.1, 14.09, 37.41], [2.04, 1.44, 37.41], [2.04, 0.02, 35.5], [0.1, 15.51, 35.5], [0.1, 14.07, 33.63], [2.04, 1.44, 33.55], [2.03, 16.88, 31.63], [0.1, 15.5, 31.76], [0.27, 13.89, 30.05], [1.99, 1.56, 29.81], [2.05, 5.23, 46.5], [0.11, 4.13, 47.09], [0.11, 2.82, 45.12], [2.05, 7.06, 45.04], [2.04, 5.63, 43.12], [0.1, 4.22, 43.15], [0.1, 2.83, 41.23], [2.04, 7.07, 41.23], [2.04, 5.65, 39.32], [0.1, 4.25, 39.32], [0.1, 2.83, 37.41], [2.04, 7.07, 37.41], [2.04, 5.65, 35.5], [0.1, 4.25, 35.5], [0.09, 2.85, 33.56], [2.05, 7.07, 33.6], [2.01, 5.73, 31.64], [0.07, 4.37, 31.7], [0.04, 2.9, 29.88], [1.98, 7.0, 29.63], [2.05, 10.86, 46.5], [0.11, 9.76, 47.09], [0.11, 8.45, 45.12], [2.05, 12.69, 45.04], [2.04, 11.26, 43.12], [0.1, 9.85, 43.15], [0.1, 8.46, 41.23], [2.04, 12.7, 41.23], [2.04, 11.28, 39.32], [0.1, 9.88, 39.32], [0.1, 8.46, 37.41], [2.04, 12.7, 37.41], [2.04, 11.28, 35.5], [0.1, 9.88, 35.5], [0.11, 8.44, 33.61], [2.04, 12.66, 33.57], [2.08, 11.18, 31.69], [0.13, 9.81, 31.67], [0.03, 8.37, 29.79], [2.19, 12.55, 29.79]], "largest_force_eV_per_A": 0.05}, "notes_on_the_results": {"warnings": ["The joined cell has rearranged, moving an atom of O in Bi₂O₂Se by 3.8 Å, and another search could end elsewhere.", "The comparison with measurements had no search of the whole zone, and took every spin–orbit shift from r²SCAN, so it doesn't test how the edges of Bi₂O₂Se are found here."]}, "run_times": ["structure search with the learned potential PET-MAD and D3 (140 atoms): 332 s on 16 vCPUs (Intel Xeon).", "r²SCAN+rVV10 potentials and edges of a bulk crystal in our DFT code, 2 runs (2 to 5 atoms): 5 to 12 s each on 16 vCPUs (AMD EPYC).", "HSE06 band edges of a bulk crystal in our DFT code, 2 runs (2 to 5 atoms): 4 to 6 s each on 16 vCPUs (AMD EPYC).", "r²SCAN+rVV10 relaxation of a slab in our DFT code, 3 runs (60 to 140 atoms): 27 to 331 s each on 16 vCPUs (AMD EPYC).", "r²SCAN+rVV10 single point of a slab in our DFT code, 3 runs (60 to 140 atoms): 21 to 189 s each on 16 vCPUs (AMD EPYC).", "HSE06 band edges of Bi₂O₂Se, at listed points and over the zone, in our DFT code (5 atoms): 14 s on 16 vCPUs (AMD EPYC).", "HSE06 band edges of Bi₂O₂Se over the zone, without and with spin–orbit coupling, each started from r²SCAN, in our DFT code (5 atoms): 34 s on 16 vCPUs (Intel Xeon).", "HSE06 band edges of AlP, at listed points and over the zone, in our DFT code (2 atoms): 7 s on 16 vCPUs (Intel Xeon)."]}